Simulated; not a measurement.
{"property": "segregation of a dopant, solute or vacancy to a planar fault", "host": "Ta", "host_structure": "bcc", "fault": "top of the slip by 1/2[1 -1 1] on (1 1 0)", "guest": "Zr on a site of Ta", "series": ["Guests on sites of Ta at the top of the slip by 1/2[1 -1 1] on (1 1 0) in bcc Ta"], "definition": "A segregation energy is that of the cell with the guest at a site, less that with it at the reference, 10.6 Å from the fault's middle. A negative one means that the fault binds the guest. The crystal has slipped by 0.50 of the vector, where its energy is highest, so a negative one lowers the barrier to slip.", "method": "r²SCAN, with plane waves and PAW, in a fixed periodic cell of 108 sites, in which the faults lie 21 Å apart and the guest 9.3 Å from its images. The learned potential PET-MAD, which knows no charge, relaxed 15 starts, with the guest or its neighbours pushed off each site. r²SCAN relaxed every atom, from each ideal site, keeping each start's symmetry, with each atomic plane's centre held sideways. The plane waves faded out smoothly about a cutoff of 330 eV, with Gaussian smearing of 0.2 eV, and energies are taken to zero width. It was relaxed on 4×3×1 k-points, and its energy is on 7×6×2 (generalised). The DFT code's search for lower electronic states ran on each final structure, on the coarser mesh, and included magnetic ones. PBEsol and RPBE repeated the main sites as single points on r²SCAN's structures, at 300 and 300 eV. The structures were scaled by 0.993 for PBEsol and 1.010 for RPBE, which brings the pure host to that functional's own volume. There is no spin–orbit coupling, and no vibration or temperature. Neighbours are listed out to 3.49 Å, or to 1.22 times the nearest one's distance if that is more.", "known_errors": "These segregation energies haven't been checked against measurements. Wider or longer cells, or denser k-meshes, moved the energies of ten substitutional solutes in nonmagnetic elemental metals by 0.005 eV (5%) on average, and at most by 0.02. Larger cells weren't tried in compounds. A search with three times the starts and no symmetry changed one of 13 cases drawn at random, none of them an interstitial, by over 0.01 eV. That was Ni in TiN, by 0.06, which can leave its site in several directions. A metal's expansion is an estimate, corrected by the finer mesh's stress and a guessed stiffness, and can differ by 0.05 Å from its relaxed structure's.", "segregation_energy_on_the_site_nearest_the_fault's_middle_eV": {"r2SCAN": -0.283, "PBEsol": -0.269, "RPBE": -0.25}, "agreement": "The methods agree on the sign. They span 0.033, or 12% of their mean size.", "sites": [{"height_ang": -1.24, "segregation_energy_eV": {"r2SCAN": -0.283, "PBEsol": -0.269, "RPBE": -0.25}, "r2SCAN": {"without_the_guest": {"neighbours_ang": "6 Ta at 2.863, 2 Ta at 2.870, 2 Ta at 3.305, 2 Ta at 3.312", "bader_charge_e": -0.02}, "neighbours_ang": "3 Ta at 2.897, 1 Ta at 2.901, 2 Ta at 2.936, 2 Ta at 2.978, 1 Ta at 3.302, 1 Ta at 3.307, 2 Ta at 3.351", "move_off_the_site_ang": 0.05, "bader_charge_e": 0.92, "segregation_on_the_coarser_mesh_eV": -0.279}}, {"height_ang": -3.59, "segregation_energy_eV": {"r2SCAN": -0.042, "PBEsol": -0.034, "RPBE": -0.035}, "r2SCAN": {"without_the_guest": {"neighbours_ang": "2 Ta at 2.848, 4 Ta at 2.862, 2 Ta at 2.870, 2 Ta at 3.292, 2 Ta at 3.305, 2 Ta at 3.312", "bader_charge_e": 0.02}, "neighbours_ang": "2 Ta at 2.906, 4 Ta at 2.916, 2 Ta at 2.929, 2 Ta at 3.298, 2 Ta at 3.304, 2 Ta at 3.317", "move_off_the_site_ang": 0.0, "bader_charge_e": 0.97, "segregation_on_the_coarser_mesh_eV": -0.044}}, {"height_ang": -5.91, "segregation_energy_eV": {"r2SCAN": 0.026}, "r2SCAN": {"without_the_guest": {"neighbours_ang": "2 Ta at 2.848, 4 Ta at 2.862, 2 Ta at 2.867, 2 Ta at 3.292, 4 Ta at 3.307", "bader_charge_e": 0.01}, "neighbours_ang": "2 Ta at 2.907, 4 Ta at 2.915, 2 Ta at 2.921, 2 Ta at 3.301, 4 Ta at 3.309", "move_off_the_site_ang": 0.01, "bader_charge_e": 0.95, "segregation_on_the_coarser_mesh_eV": 0.033}}, {"height_ang": -8.25, "segregation_energy_eV": {"r2SCAN": -0.006}, "r2SCAN": {"without_the_guest": {"neighbours_ang": "6 Ta at 2.862, 2 Ta at 2.867, 6 Ta at 3.306", "bader_charge_e": 0.0}, "neighbours_ang": "5 Ta at 2.919, 3 Ta at 2.924, 3 Ta at 3.308, 2 Ta at 3.314, 1 Ta at 3.317", "move_off_the_site_ang": 0.0, "bader_charge_e": 0.96, "segregation_on_the_coarser_mesh_eV": 0.001}}, {"height_ang": -10.59, "role": "the reference", "stands_at_eV": 0.0, "r2SCAN": {"without_the_guest": {"neighbours_ang": "8 Ta at 2.862, 6 Ta at 3.305", "bader_charge_e": 0.0}, "neighbours_ang": "8 Ta at 2.920, 2 Ta at 3.306, 4 Ta at 3.311", "move_off_the_site_ang": 0.0, "bader_charge_e": 0.96}}], "change_in_the_fault's_energy_for_each_percent_of_those_sites_mJ_per_m2": {"about": "It's an estimate for dilute guests spread at random, with no segregation. One part sums the energies on the 6 atomic planes of Ta nearest the fault, and is uncertain by about 0.7, from the reference alone. The other is from the fault's own stress, as each per cent changes the lattice by +0.073%, taken as alike along all axes.", "r2SCAN": -11.5, "its_parts": {"from_the_sites": -12.4, "from_the_lattice": 0.9}}, "relaxation_volume_at_the_reference_from_the_cell's_pressure_r2SCAN_ang3": 4.0, "clean_fault_r2SCAN": {"energy_mJ_per_m2": 765, "expansion_along_the_normal_ang": 0.14, "volume_for_each_site_ang3": 18.17}, "perfect_crystal_r2SCAN": {"space_group": "Im-3m (229)", "unstrained_cell_to_which_the_indices_refer": {"a_ang": 3.305, "b_ang": 3.305, "c_ang": 3.305, "alpha": 90.0, "beta": 90.0, "gamma": 90.0}, "bulk_modulus_at_fixed_shape_and_sites_GPa": 200}, "structures_r2SCAN": {"about": "The atoms are those nearest the guest, in Å from it, with z along the fault's normal.", "cell_ang": [[7.633, -5.397, 0.0], [1.908, 10.794, 0.0], [-1.431, 0.0, 21.175]], "at_a_height_of_-1.24_ang": ["Zr 0.000 0.000 0.000", "Ta 1.462 0.025 2.499", "Ta -1.462 -0.017 2.500", "Ta -2.900 0.017 -0.033", "Ta 2.901 -0.011 -0.033", "Ta -0.961 -1.354 -2.420", "Ta 0.964 1.360 -2.419", "Ta 0.958 -2.818 -0.057", "Ta -0.953 2.823 -0.056", "Ta -1.911 -2.692 -0.054", "Ta 1.913 2.697 -0.054", "Ta 1.914 -1.356 -2.392", "Ta -1.912 1.362 -2.392", "Ta -0.483 -2.690 2.442", "Ta 0.485 2.696 2.443", "Ta 2.378 -2.661 2.433", "Ta -2.376 2.668 2.435", "Ta 3.819 -2.695 -0.051", "Ta -3.814 -1.339 -2.408", "Ta 3.817 1.345 -2.408", "Ta 0.001 -4.049 -2.408", "Ta 0.001 0.003 -4.716", "Ta 0.002 4.055 -2.408", "Ta -3.344 -2.708 2.436", "Ta 3.348 2.712 2.436", "Ta -4.312 0.012 2.445", "Ta 0.476 -1.345 4.801", "Ta -0.476 1.350 4.802"], "at_the_reference": ["Zr 0.000 0.000 0.000", "Ta 2.918 0.002 0.000", "Ta -2.918 -0.002 0.000", "Ta -0.971 2.753 0.000", "Ta 0.971 -2.753 0.000", "Ta 0.973 1.374 -2.387", "Ta -0.973 -1.374 2.388", "Ta 0.972 1.374 2.388", "Ta -0.972 -1.374 -2.388", "Ta 1.909 2.700 0.000", "Ta -1.909 -2.700 0.000", "Ta -1.909 1.351 -2.343", "Ta 1.909 -1.351 2.343", "Ta -1.910 1.352 2.343", "Ta 1.910 -1.352 -2.343", "Ta 3.816 -2.699 0.000", "Ta 0.000 4.051 -2.345", "Ta 3.819 1.349 2.345", "Ta 3.819 1.350 -2.345", "Ta -3.819 -1.350 2.345", "Ta -3.819 -1.349 -2.345", "Ta 0.000 -4.051 2.345", "Ta 0.000 4.051 2.345", "Ta 0.000 -4.051 -2.345", "Ta 0.000 0.000 -4.690", "Ta 0.000 0.000 4.690"]}, "run_times": ["r²SCAN relaxation of the perfect crystal, in the DFT code (1 atoms): 18 s on 8 vCPUs (AMD EPYC).", "r²SCAN single points of the perfect crystal, in the DFT code (9 atoms): 131 s on 8 vCPUs (AMD EPYC).", "r²SCAN relaxations and single points along a slip, in the DFT code (9 atoms): 742 s on 16 vCPUs (AMD EPYC).", "a search of a guest's sites and forms on the learned potential PET-MAD (108 atoms): 27 s on 16 vCPUs (Intel Xeon).", "r²SCAN runs of the wide cell without a guest, in the DFT code, 2 runs (108 atoms): 428 to 974 s each on 16 vCPUs (AMD EPYC).", "r²SCAN relaxation and single point of a guest at one site, in the DFT code, 5 runs (108 atoms): 2,392 to 8,033 s each on 16 vCPUs (AMD EPYC, Intel Xeon).", "PBEsol search for the perfect crystal's volume, in the DFT code (1 atoms): 7 s on 8 vCPUs (AMD EPYC).", "PBEsol single points on r²SCAN's structures, in the DFT code, 3 runs (108 atoms): 1,449 to 3,999 s each on 16 vCPUs (Intel Xeon, Intel Xeon Platinum 8488C).", "RPBE search for the perfect crystal's volume, in the DFT code (1 atoms): 6 s on 8 vCPUs (AMD EPYC).", "RPBE single points on r²SCAN's structures, in the DFT code, 3 runs (108 atoms): 1,825 to 2,083 s each on 16 vCPUs (AMD EPYC 9755, Intel Xeon 6975P-C, Intel Xeon Platinum 8488C)."]}